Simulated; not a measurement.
{"material": "Pbam Y₄C₅(110) on C2/c ZnSiO₃(110)", "family": "metals on semiconductors and insulators", "design": {"substrate": "ZnSiO3", "film": "Y4C5", "fit": 1}, "method": "One abrupt interface between two stoichiometric slabs in vacuum, at 0 K, with the film strained to the substrate. Indices are on the axes of each space group's standard setting. Each crystal was relaxed beforehand in r²SCAN+rVV10 in VASP. The learned potential PET-MAD ranked its faces and endings, and with D3 chose the arrangement, and but for magnetic metals and some other magnets set the film's thinning and inner displacements and each slab's far face, which DFT holds as they are. r²SCAN+rVV10 in our DFT code (PAW, 480 eV, dipole correction) relaxed up to 6 Å on each side of the interface, and the same atoms of each slab alone, for up to three pairs of endings. The values are those of the pair with the highest work of separation less the cost of its two cuts, which is the potential's less what the bare slabs gain in DFT. Band edges are those of the unstrained bulk crystals in HSE06, plus any spin–orbit shift from r²SCAN in VASP, lined up by the atoms' potentials in each slab's middle, and followed to the interface along any field there.", "check_against_measurements": {"summary": "The barriers were compared with published measurements on 249 pairs, whatever face was measured and with a pair's two barriers related by its measured gap, and were 0.45 eV off for electrons and 0.53 for holes (root mean square), with the largest misses on wide gaps. Their differences between two substrates under one metal beat predicting none, though for electrons only narrowly without the gaps of over 5 eV, but those between two metals on one substrate didn't: they were 0.44 eV off against 0.38, though 70% of those measured at 0.2 eV or more had the right sign. The works were compared with those of 62 pairs, mostly from liquid drops on ceramics or glass and then raised by 28% (the median by which the solid metals' calculated surface energies exceed their liquids' measured surface tensions), and were 0.76 J/m² too high on average, most of all on nitrides, SiC and diamond, and their differences were worse than predicting none (1.04 against 0.54 J/m²). The dipole is unchecked. Where two metals' barriers were calculated to differ by 0.65 eV or more, the measured difference was typically a third of that, so a ranking of metals is the calculation's, and may not hold in real contacts. The 25 electron barriers that were calculated at 0.6 eV or less, with 1.5 eV or more for holes, were 0.5 eV too low on average. About a fifth of the library was added after this comparison: most of its magnets, ordered alloys and semimetals, every crystal of over 24 atoms, and those with Pr, Nd or a noble gas. Eleven electron barriers with those metals, seven of them Cr's, were then 0.77 eV off, or 0.43 without Cr on BN, which was 2.2 eV too low. Three more were stopped unfinished.", "properties": {"electron barrier": {"bar": "missed, with an error in a change of substrate of 0.63 eV, against a bar of 0.40 and 1.31 for predicting no change", "least_change_taken_as_resolved": "0.65 eV"}, "hole barrier": {"bar": "missed, with an error in a change of substrate of 0.80 eV, against a bar of 0.40 and 1.71 for predicting no change", "least_change_taken_as_resolved": "0.8 eV"}}, "failed": {"a barrier's change between two metals on one substrate": "an error of 0.44 eV, against a bar of 0.40 and 0.38 for predicting no change", "work of separation": "an error in a change of 1.04 J/m², against a bar of 0.45 and 0.54 for predicting no change"}}, "known_limit": "Against measurements of liquid metals on crystals with a gap, this method's works of separation did worse than predicting no change. They are those of ideal, clean faces, and can be many times the measured ones, above all on diamond, SiC and nitrides.", "warnings": ["Nothing tests how far the two crystals would react in time, or whether this interface could be grown. Other faces, endings or oxygen contents can give very different values."], "substrate": {"formula": "ZnSiO3", "space_group": "C2/c", "lattice_lengths_A": [9.714, 9.108, 5.284], "face": "(110)", "cells_in_the_ending": 1, "outer_planes_before_relaxing": "O, ZnO at 0.5 Å, ZnSiO at 1.2 Å, O at 1.9 Å", "on_the_relaxed_bare_face": "each element's outermost atom lies at a depth of 0.0 Å for O, 0.6 Å for Zn and 1.0 Å for Si", "hse06_gap_eV": 5.55, "r2scan_rvv10_gap_without_spin_orbit_coupling_eV": 4.15, "spin_orbit_coupling_included": true, "bare_ionisation_energy_eV": 9.29, "bare_electron_affinity_eV": 3.74}, "film": {"formula": "Y4C5", "space_group": "Pbam", "lattice_lengths_A": [6.567, 11.939, 3.661], "face": "(110)", "cells_in_the_ending": 1, "outer_planes_before_relaxing": "C, C at 0.4 Å, Y₂ at 0.8 Å, YC at 1.3 Å", "on_the_relaxed_bare_face": "each element's outermost atom lies at a depth of 0.0 Å for C and 0.6 Å for Y", "note": "The lattice lengths are the unstrained crystal's, and the bare levels the strained film's.", "bare_work_function_eV": 3.61}, "fit": "2 cells of Y₄C₅(110) on 3 of ZnSiO₃(110), with [001] along [1-12], in 101.9 Å² and 252 atoms; the film is strained by +2.5% and −0.4% in the plane and −0.9% along its normal", "values": {"electron_barrier_eV": 1.08, "hole_barrier_eV": 4.47, "work_of_separation_J_per_m2": 1.73, "shortest_distance_across_A": 2.07, "interface_dipole_eV": -1.21}, "standard_errors": {}, "definitions": {"electron_barrier_eV": "The substrate's conduction edge less the Fermi level.", "hole_barrier_eV": "The Fermi level less the substrate's valence edge.", "work_of_separation_J_per_m2": "The energy to part the interface into two relaxed slabs, with the film still strained.", "shortest_distance_across_A": "The shortest distance between an atom of the substrate and one of the film.", "interface_dipole_eV": "How far joining raises the film's levels against the substrate's, from where a common vacuum level puts them."}, "search": ["the learned potential PET-MAD, with D3's dispersion, relaxed 32 placings, and has a work of separation of 1.87 J/m² for this one", "ZnSiO₃ ends, before relaxing and in one cell of its face, in O, ZnO at 0.5 Å, ZnSiO at 1.2 Å, O at 1.9 Å", "Y₄C₅ ends, before relaxing and in one cell of its face, in C, C at 0.4 Å, Y₂ at 0.8 Å, YC at 1.3 Å"], "other_endings": [], "bonding": "shortest distance across 2.07 Å (C–Zn, the film's atom first); contacts within 1.17 times their covalent radii and 0.7 Å of both atoms' shortest: C–Zn 2.9 per nm² at 2.07–2.24 Å, Y–O 7.9 per nm² at 2.17–2.92 Å, Y–Si 2.0 per nm² at 3.00–3.35 Å, Y–Zn 2.0 per nm² at 3.40–3.43 Å", "structure": {"cell_A": [[3.541, 6.426, 0.0], [-12.31, 6.426, 0.0], [0.0, 0.0, 43.2]], "symbols": "O Zn O O Si Zn O O O Si Si O O O Zn Si O O Zn O O Zn O O Si Zn O O O Si Si O O O Zn Si O O Zn O O Zn O O Si Zn O O O Si Si O O O Zn Si O O Zn O O Zn O O Si Zn O O O Si Si O O O Zn Si O O Zn O O Zn O O Si Zn O O O Si Si O O O Zn Si O O Zn O O Zn O O Si Zn O O O Si Si O O O Zn Si O O Zn O O Zn O O Si Zn O O O Si Si O O O Zn Si O O Zn O O Zn O O Si Zn O O O Si Si O O O Zn Si O O Zn O O Zn O O Si Zn O O O Si Si O O O Zn Si O O Zn O C C Y Y C Y C Y C C Y C Y C Y Y C C C C Y Y C Y C Y C C Y C Y C Y Y C C C C Y Y C Y C Y C C Y C Y C Y Y C C C C Y Y C Y C Y C C Y C Y C Y Y C C", "substrate_atoms": 180, "positions_from_the_learned_potential_A": [[-6.69, 11.69, 6.63], [-5.6, 6.94, 7.27], [-6.61, 8.87, 7.13], [-7.29, 6.35, 8.05], [-6.6, 10.44, 7.6], [-2.74, 8.15, 8.3], [-5.31, 10.61, 8.62], [-4.49, 7.51, 8.84], [-7.97, 10.4, 8.61], [-7.48, 5.01, 8.92], [-4.94, 7.82, 10.36], [-6.47, 8.44, 10.34], [-7.59, 5.38, 10.49], [-3.81, 8.9, 10.88], [-9.19, 4.83, 11.33], [-7.58, 8.87, 11.49], [-4.92, 6.61, 11.44], [-7.21, 10.35, 11.99], [-8.29, 12.12, 12.2], [-2.24, 7.7, 12.62], [-8.22, 5.03, 13.12], [-3.91, 7.04, 13.54], [-4.99, 8.81, 13.75], [-10.86, 6.12, 14.21], [-4.68, 10.3, 14.27], [-6.55, 7.89, 14.39], [-6.75, 3.9, 14.99], [-2.83, 7.26, 15.31], [-5.86, 10.69, 15.35], [-7.32, 11.4, 15.36], [-3.14, 7.79, 16.8], [-4.6, 8.5, 16.82], [-7.63, 11.94, 16.86], [-7.24, 8.87, 17.18], [-7.45, 4.87, 17.77], [-5.78, 8.89, 17.89], [-3.14, 6.64, 17.96], [-5.47, 10.38, 18.42], [-10.09, 5.73, 18.63], [-5.78, 7.73, 19.05], [-8.22, 11.49, 19.54], [-2.16, 7.07, 19.96], [-3.21, 8.84, 20.21], [-9.12, 6.11, 20.55], [-6.48, 3.92, 20.71], [-4.83, 7.97, 20.79], [-6.74, 10.25, 21.3], [-6.35, 7.19, 21.71], [-7.68, 4.27, 21.76], [-9.16, 4.95, 21.68], [-6.72, 7.75, 23.17], [-2.88, 8.54, 23.36], [-9.56, 5.54, 23.11], [-5.59, 8.9, 23.51], [-7.16, 11.24, 24.6], [-4.16, 8.9, 24.31], [-6.86, 6.64, 24.37], [-7.37, 3.98, 24.87], [-8.51, 5.65, 24.79], [-4.41, 7.82, 25.49], [0.34, 5.27, 6.63], [-10.88, 6.94, 7.27], [0.41, 2.44, 7.13], [3.28, 6.35, 8.05], [0.43, 4.02, 7.6], [-8.02, 8.15, 8.3], [1.71, 4.19, 8.62], [-9.78, 7.51, 8.84], [-0.94, 3.98, 8.61], [-9.23, 11.44, 8.92], [-10.22, 7.82, 10.36], [0.55, 2.02, 10.34], [-9.34, 11.81, 10.49], [-9.09, 8.9, 10.88], [1.37, 4.83, 11.33], [-0.55, 2.44, 11.49], [-10.2, 6.61, 11.44], [-0.18, 3.92, 11.99], [-1.27, 5.7, 12.2], [-7.53, 7.7, 12.62], [2.35, 5.03, 13.12], [-9.19, 7.04, 13.54], [-10.27, 8.81, 13.75], [-0.29, 6.12, 14.21], [-9.96, 10.3, 14.27], [0.48, 1.47, 14.39], [-8.5, 10.32, 14.99], [-8.11, 7.26, 15.31], [1.17, 4.26, 15.35], [-0.3, 4.98, 15.36], [-8.42, 7.79, 16.8], [-9.89, 8.5, 16.82], [-0.61, 5.51, 16.86], [-0.22, 2.44, 17.18], [-9.19, 11.3, 17.77], [1.25, 2.46, 17.89], [-8.42, 6.64, 17.96], [1.56, 3.95, 18.42], [0.48, 5.73, 18.63], [-11.07, 7.73, 19.05], [-1.19, 5.06, 19.54], [-7.45, 7.07, 19.96], [-8.56, 8.81, 20.13], [1.48, 6.22, 20.73], [-8.23, 10.3, 20.65], [-10.07, 7.87, 20.79], [0.14, 4.18, 21.69], [-11.6, 7.22, 21.75], [-9.42, 10.66, 21.75], [1.54, 5.09, 21.89], [0.41, 1.28, 23.25], [-8.21, 8.44, 23.09], [1.3, 5.58, 23.44], [-10.81, 8.88, 23.63], [-0.58, 5.03, 23.56], [-9.29, 8.9, 24.19], [-11.81, 6.66, 24.51], [-8.93, 10.4, 24.72], [2.34, 5.87, 25.16], [-9.13, 8.0, 25.55], [-4.95, 5.27, 6.63], [-0.32, 6.94, 7.27], [-1.33, 8.87, 7.13], [-2.0, 6.35, 8.05], [-4.85, 4.02, 7.6], [-0.99, 1.72, 8.3], [-3.57, 4.19, 8.62], [0.79, 7.51, 8.84], [-6.23, 3.98, 8.61], [-2.2, 5.01, 8.92], [0.34, 7.82, 10.36], [-1.19, 8.44, 10.34], [-2.31, 5.38, 10.49], [-2.07, 2.47, 10.88], [-3.91, 4.83, 11.33], [-2.3, 8.87, 11.49], [0.37, 6.61, 11.44], [-5.47, 3.92, 11.99], [-6.55, 5.7, 12.2], [-0.5, 1.28, 12.62], [-2.93, 5.03, 13.12], [1.38, 7.04, 13.54], [-3.25, 2.39, 13.75], [-5.57, 6.12, 14.21], [-2.94, 3.88, 14.27], [-1.27, 7.89, 14.39], [-1.47, 3.9, 14.99], [-1.08, 0.83, 15.31], [-4.11, 4.26, 15.35], [-5.58, 4.98, 15.36], [-1.39, 1.36, 16.8], [-2.86, 2.08, 16.82], [-5.89, 5.51, 16.86], [-1.96, 8.87, 17.18], [-2.16, 4.87, 17.77], [-4.03, 2.46, 17.89], [2.14, 6.64, 17.96], [-3.72, 3.95, 18.42], [-4.81, 5.73, 18.63], [-0.5, 7.73, 19.05], [-6.47, 5.06, 19.54], [-0.42, 0.64, 19.96], [-1.44, 2.47, 20.28], [-3.81, 6.2, 20.74], [-1.22, 3.99, 20.76], [0.49, 7.99, 20.78], [-5.03, 3.97, 21.48], [-1.05, 7.4, 21.76], [-2.38, 4.36, 21.87], [-3.89, 5.06, 21.88], [-1.37, 7.92, 23.25], [-1.11, 1.9, 23.17], [-4.2, 5.52, 23.41], [-3.7, 2.51, 23.7], [-5.7, 5.03, 24.57], [-2.16, 2.5, 24.26], [-1.4, 6.65, 24.28], [-1.59, 3.94, 24.73], [-3.17, 6.27, 24.99], [-2.05, 1.63, 25.6], [0.04, 7.23, 36.52], [-1.08, 7.83, 36.57], [-10.07, 6.32, 36.05], [-3.24, 8.98, 35.95], [-5.4, 10.12, 35.59], [2.11, 6.18, 35.55], [-6.46, 10.63, 34.94], [-3.39, 2.83, 34.88], [-11.68, 7.17, 34.48], [-5.55, 3.97, 34.42], [-7.71, 5.12, 33.85], [0.66, 6.94, 33.82], [-7.96, 11.42, 33.22], [-0.28, 7.41, 33.0], [-2.59, 8.63, 32.7], [-0.92, 1.56, 32.64], [-4.69, 9.74, 32.21], [-5.84, 10.36, 31.9], [2.97, 5.7, 31.2], [1.82, 6.29, 30.87], [-7.28, 4.93, 30.36], [-0.29, 7.37, 30.4], [-2.66, 8.64, 30.11], [-7.19, 11.15, 29.72], [-3.55, 9.13, 29.26], [-0.49, 1.25, 29.24], [-8.73, 5.76, 28.56], [-2.64, 2.39, 28.81], [-4.72, 3.59, 28.45], [-8.74, 11.88, 28.07], [-4.9, 9.96, 27.34], [2.52, 5.85, 27.31], [0.32, 7.08, 27.15], [-10.52, 6.72, 26.82], [-1.71, 8.26, 26.77], [-2.73, 8.99, 26.92], [-1.74, 4.02, 36.52], [-2.85, 4.61, 36.57], [-8.3, 9.53, 36.05], [-5.01, 5.77, 35.95], [-7.17, 6.91, 35.59], [0.34, 2.97, 35.55], [-8.23, 7.42, 34.94], [-1.62, 6.04, 34.88], [-9.91, 10.38, 34.48], [-3.78, 7.18, 34.42], [-5.94, 8.33, 33.85], [-1.11, 3.73, 33.82], [-9.73, 8.21, 33.22], [-2.05, 4.2, 33.0], [-4.36, 5.41, 32.7], [0.86, 4.77, 32.64], [-6.46, 6.53, 32.21], [-7.61, 7.14, 31.9], [1.22, 2.47, 31.16], [0.08, 3.08, 30.85], [-5.5, 8.12, 30.37], [-2.02, 4.18, 30.38], [-4.46, 5.54, 30.09], [-8.94, 7.88, 29.8], [-5.32, 5.99, 29.17], [1.27, 4.53, 29.21], [-6.97, 8.91, 28.51], [-0.93, 5.61, 28.75], [-3.02, 6.77, 28.23], [-10.51, 8.69, 28.21], [-6.73, 6.74, 27.39], [0.75, 2.71, 27.56], [-1.45, 3.71, 27.04], [-8.67, 9.76, 26.96], [-3.58, 4.93, 26.6], [-4.8, 5.25, 26.44]], "relaxed_positions_A": [[-6.69, 11.69, 6.63], [-5.6, 6.94, 7.27], [-6.61, 8.87, 7.13], [-7.29, 6.35, 8.05], [-6.6, 10.44, 7.6], [-2.74, 8.15, 8.3], [-5.31, 10.61, 8.62], [-4.49, 7.51, 8.84], [-7.97, 10.4, 8.61], [-7.48, 5.01, 8.92], [-4.94, 7.82, 10.36], [-6.47, 8.44, 10.34], [-7.59, 5.38, 10.49], [-3.81, 8.9, 10.88], [-9.19, 4.83, 11.33], [-7.58, 8.87, 11.49], [-4.92, 6.61, 11.44], [-7.21, 10.35, 11.99], [-8.29, 12.12, 12.2], [-2.24, 7.7, 12.62], [-8.22, 5.03, 13.12], [-3.91, 7.04, 13.54], [-4.99, 8.81, 13.75], [-10.86, 6.12, 14.21], [-4.68, 10.3, 14.27], [-6.55, 7.89, 14.39], [-6.75, 3.9, 14.99], [-2.83, 7.26, 15.31], [-5.86, 10.69, 15.35], [-7.32, 11.4, 15.36], [-3.14, 7.79, 16.8], [-4.6, 8.5, 16.82], [-7.63, 11.94, 16.86], [-7.24, 8.87, 17.18], [-7.45, 4.87, 17.77], [-5.78, 8.89, 17.89], [-3.14, 6.64, 17.96], [-5.47, 10.38, 18.42], [-10.09, 5.73, 18.63], [-5.78, 7.73, 19.05], [-8.22, 11.49, 19.54], [-2.16, 7.07, 19.96], [-3.24, 8.84, 20.19], [-9.12, 6.11, 20.52], [-6.48, 3.92, 20.71], [-4.82, 7.94, 20.82], [-6.74, 10.27, 21.3], [-6.38, 7.2, 21.71], [-7.68, 4.28, 21.75], [-9.16, 4.97, 21.68], [-6.74, 7.76, 23.17], [-2.91, 8.51, 23.31], [-9.55, 5.61, 23.1], [-5.6, 8.91, 23.47], [-7.22, 11.34, 24.56], [-4.17, 8.92, 24.29], [-6.86, 6.66, 24.37], [-7.36, 4.0, 24.8], [-8.52, 5.63, 24.79], [-4.43, 7.86, 25.48], [0.34, 5.27, 6.63], [-10.88, 6.94, 7.27], [0.41, 2.44, 7.13], [3.28, 6.35, 8.05], [0.43, 4.02, 7.6], [-8.02, 8.15, 8.3], [1.71, 4.19, 8.62], [-9.78, 7.51, 8.84], [-0.94, 3.98, 8.61], [-9.23, 11.44, 8.92], [-10.22, 7.82, 10.36], [0.55, 2.02, 10.34], [-9.34, 11.81, 10.49], [-9.09, 8.9, 10.88], [1.37, 4.83, 11.33], [-0.55, 2.44, 11.49], [-10.2, 6.61, 11.44], [-0.18, 3.92, 11.99], [-1.27, 5.7, 12.2], [-7.53, 7.7, 12.62], [2.35, 5.03, 13.12], [-9.19, 7.04, 13.54], [-10.27, 8.81, 13.75], [-0.29, 6.12, 14.21], [-9.96, 10.3, 14.27], [0.48, 1.47, 14.39], [-8.5, 10.32, 14.99], [-8.11, 7.26, 15.31], [1.17, 4.26, 15.35], [-0.3, 4.98, 15.36], [-8.42, 7.79, 16.8], [-9.89, 8.5, 16.82], [-0.61, 5.51, 16.86], [-0.22, 2.44, 17.18], [-9.19, 11.3, 17.77], [1.25, 2.46, 17.89], [-8.42, 6.64, 17.96], [1.56, 3.95, 18.42], [0.48, 5.73, 18.63], [-11.07, 7.73, 19.05], [-1.19, 5.06, 19.54], [-7.45, 7.07, 19.96], [-8.55, 8.82, 20.11], [1.47, 6.18, 20.69], [-8.23, 10.3, 20.66], [-10.06, 7.88, 20.8], [0.19, 4.06, 21.57], [-11.59, 7.22, 21.71], [-9.41, 10.66, 21.75], [1.49, 5.04, 21.85], [0.38, 1.28, 23.21], [-8.23, 8.46, 23.09], [1.23, 5.52, 23.39], [-10.82, 8.86, 23.62], [-0.57, 4.94, 23.74], [-9.31, 8.9, 24.21], [-11.88, 6.63, 24.43], [-8.95, 10.39, 24.75], [2.29, 5.88, 25.19], [-9.14, 7.98, 25.55], [-4.95, 5.27, 6.63], [-0.32, 6.94, 7.27], [-1.33, 8.87, 7.13], [-2.0, 6.35, 8.05], [-4.85, 4.02, 7.6], [-0.99, 1.72, 8.3], [-3.57, 4.19, 8.62], [0.79, 7.51, 8.84], [-6.23, 3.98, 8.61], [-2.2, 5.01, 8.92], [0.34, 7.82, 10.36], [-1.19, 8.44, 10.34], [-2.31, 5.38, 10.49], [-2.07, 2.47, 10.88], [-3.91, 4.83, 11.33], [-2.3, 8.87, 11.49], [0.37, 6.61, 11.44], [-5.47, 3.92, 11.99], [-6.55, 5.7, 12.2], [-0.5, 1.28, 12.62], [-2.93, 5.03, 13.12], [1.38, 7.04, 13.54], [-3.25, 2.39, 13.75], [-5.57, 6.12, 14.21], [-2.94, 3.88, 14.27], [-1.27, 7.89, 14.39], [-1.47, 3.9, 14.99], [-1.08, 0.83, 15.31], [-4.11, 4.26, 15.35], [-5.58, 4.98, 15.36], [-1.39, 1.36, 16.8], [-2.86, 2.08, 16.82], [-5.89, 5.51, 16.86], [-1.96, 8.87, 17.18], [-2.16, 4.87, 17.77], [-4.03, 2.46, 17.89], [2.14, 6.64, 17.96], [-3.72, 3.95, 18.42], [-4.81, 5.73, 18.63], [-0.5, 7.73, 19.05], [-6.47, 5.06, 19.54], [-0.42, 0.64, 19.96], [-1.49, 2.46, 20.21], [-3.82, 6.18, 20.72], [-1.22, 3.95, 20.74], [0.49, 7.96, 20.81], [-5.02, 3.95, 21.45], [-1.08, 7.37, 21.72], [-2.38, 4.34, 21.85], [-3.88, 5.04, 21.88], [-1.41, 7.86, 23.22], [-1.13, 1.9, 23.07], [-4.2, 5.52, 23.39], [-3.73, 2.46, 23.64], [-5.7, 5.04, 24.59], [-2.2, 2.37, 24.21], [-1.47, 6.58, 24.22], [-1.62, 3.78, 24.79], [-3.22, 6.31, 25.03], [-2.15, 1.31, 25.41], [0.04, 7.26, 36.59], [-1.08, 7.86, 36.64], [-10.07, 6.35, 36.12], [-3.24, 9.02, 36.01], [-5.4, 10.15, 35.65], [2.12, 6.22, 35.62], [-6.45, 10.67, 35.0], [-3.38, 2.86, 34.95], [-11.68, 7.2, 34.55], [-5.54, 4.0, 34.48], [-7.71, 5.15, 33.92], [0.66, 6.97, 33.89], [-7.96, 11.45, 33.29], [-0.27, 7.45, 33.07], [-2.59, 8.66, 32.77], [-0.91, 1.59, 32.71], [-4.69, 9.78, 32.28], [-5.83, 10.39, 31.97], [3.02, 5.72, 31.2], [1.87, 6.32, 30.92], [-7.21, 4.92, 30.4], [-0.23, 7.42, 30.46], [-2.58, 8.66, 30.16], [-7.12, 11.12, 29.77], [-3.5, 9.15, 29.33], [-0.42, 1.29, 29.3], [-8.71, 5.77, 28.56], [-2.59, 2.44, 28.8], [-4.68, 3.59, 28.47], [-8.66, 11.89, 28.1], [-4.81, 9.92, 27.43], [2.61, 5.94, 27.4], [0.39, 7.1, 27.23], [-10.39, 6.69, 26.94], [-1.64, 8.24, 26.72], [-2.63, 9.0, 26.83], [-1.73, 4.05, 36.59], [-2.85, 4.65, 36.64], [-8.3, 9.57, 36.12], [-5.01, 5.8, 36.01], [-7.17, 6.94, 35.65], [0.35, 3.0, 35.62], [-8.22, 7.45, 35.0], [-1.61, 6.08, 34.95], [-9.9, 10.41, 34.55], [-3.77, 7.21, 34.48], [-5.94, 8.36, 33.92], [-1.11, 3.76, 33.89], [-9.73, 8.24, 33.29], [-2.04, 4.23, 33.07], [-4.36, 5.45, 32.77], [0.86, 4.8, 32.71], [-6.46, 6.56, 32.28], [-7.6, 7.18, 31.97], [1.26, 2.5, 31.19], [0.11, 3.11, 30.92], [-5.44, 8.12, 30.4], [-1.99, 4.21, 30.43], [-4.36, 5.52, 30.09], [-8.9, 7.9, 29.85], [-5.29, 5.98, 29.24], [1.32, 4.54, 29.3], [-6.94, 8.92, 28.54], [-0.87, 5.66, 28.8], [-2.92, 6.8, 28.34], [-10.47, 8.71, 28.25], [-6.67, 6.75, 27.45], [0.79, 2.75, 27.59], [-1.38, 3.8, 27.12], [-8.65, 9.74, 27.01], [-3.52, 5.01, 26.66], [-4.75, 5.25, 26.41]], "largest_force_eV_per_A": 0.062}, "run_times": ["structure search with the learned potential PET-MAD and D3 (252 atoms): 768 s on 16 vCPUs (AMD EPYC).", "r²SCAN+rVV10 potentials and edges of a bulk crystal in our DFT code (20 atoms): 7 s on 16 vCPUs (AMD EPYC).", "HSE06 band edges of a bulk crystal in our DFT code (20 atoms): 13 s on 16 vCPUs (AMD EPYC).", "r²SCAN+rVV10 relaxation of a slab in our DFT code, 3 runs (72 to 252 atoms): 72 to 1,459 s each on 16 vCPUs (AMD EPYC, Intel Xeon).", "r²SCAN+rVV10 single point of a slab in our DFT code, 3 runs (72 to 252 atoms): 47 to 471 s each on 16 vCPUs (Intel Xeon)."]}